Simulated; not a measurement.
{"formula": "Hf4IrAu", "space_group": "P4/mmm", "property": "Bader charges", "method": {"name": "r²SCAN, with Bader's analysis of the density", "program": "our DFT code", "known_error": "In our tests on over 100 crystals, our DFT code's and VASP's mean charges of an element differed by 0.01 e in the median, and by about 0.3 e at most, in perchlorates, where our DFT code's match a calculation with all the electrons."}, "notes": ["Sites are numbered by element in the order of the structure's list, and are given only where an element's atoms differ by 0.05 e or more.", "A Bader charge is not an oxidation state: in a salt it's usually smaller, and in an alloy it also counts how the atoms share the space.", "Our own script averages the atoms' charges, and gives any maximum of the density on a bond between two like atoms of a non-metal or metalloid to those atoms.", "Electrons between the atoms, as in an electride, count as an atom's unless the density has a maximum there.", "The values leave out spin–orbit coupling."], "structure": {"cell": {"a": 3.237, "c": 11.183}, "sites": [["Hf", "2g", 0, 0, 0.3315], ["Hf", "2h", 0.5, 0.5, 0.1491], ["Ir", "1a", 0, 0, 0], ["Au", "1d", 0.5, 0.5, 0.5]], "relaxed_in": "r²SCAN", "starting_structure": "a guess, made by putting other elements into a structure that a learned potential had relaxed, and scaling its cell"}, "values": {"mean_charges_e": {"Hf": 0.85, "Ir": -1.91, "Au": -1.48}, "charges_of_unlike_sites_e": {"Hf1": 0.53, "Hf2": 1.16}, "mean_basin_volumes_Å3": {"Hf": 17.2, "Ir": 23.9, "Au": 24.6}}, "ground_state": {"method": "r²SCAN", "program": "our DFT code", "energy_above_hull_meV_per_atom": 50, "magnetic_order": "none"}, "run_times": {"this_property": ["Our DFT code, r²SCAN single point with Bader charges (6 atoms, 726 k-points): 27 s on 4 vCPUs (AMD EPYC)."]}}